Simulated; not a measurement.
{"material": "P-3m1 SrZn₂P₂(0001) on Fm-3m Li₂O(111)", "family": "junctions of semiconductors and insulators", "design": {"substrate": "Li2O", "film": "SrZn2P2", "fit": 1}, "method": "One abrupt interface between two stoichiometric slabs in vacuum, at 0 K, with the film strained to the substrate. Indices are on the axes of each space group's standard setting. Each crystal was relaxed beforehand in r²SCAN+rVV10 in VASP. The learned potential PET-MAD ranked its faces and endings, and with D3 chose the arrangement, and but for magnetic metals and some other magnets set the film's thinning and inner displacements and each slab's far face, which DFT holds as they are. r²SCAN+rVV10 in our DFT code (PAW, 480 eV, dipole correction) relaxed up to 6 Å on each side of the interface, and the same atoms of each slab alone, for up to three pairs of endings. The values are those of the pair with the highest work of separation less the cost of its two cuts, which is the potential's less what the bare slabs gain in DFT. Band edges are those of the unstrained bulk crystals in HSE06, plus any spin–orbit shift from r²SCAN in VASP, lined up by the atoms' potentials in each slab's middle, and followed to the interface along any field there.", "check_against_measurements": {"summary": "The valence offsets were compared with published measurements on 103 pairs, whatever face was measured, and the conduction offsets on 40, many of them derived from measured gaps. They were 0.91 and 0.93 eV off (root mean square). Half of the valence offsets were within 0.38 eV, but 19 missed by over 1 eV, and the worst by 3.9 eV. Sorted afterwards, those with a face that is said to be made neutral by a partly filled plane, or with a warning of a field, did no better than predicting no change, and those with a gap of over 6 eV were about 1.2 eV off. The work and the dipole are unchecked. About a fifth of the library was added after this comparison: most of its magnets, ordered alloys and semimetals, every crystal of over 24 atoms, and those with Pr, Nd or a noble gas.", "properties": {"valence offset": {"bar": "missed, with a mean error in a change of 0.92 eV, against a bar of 0.35 and 1.76 for predicting no change", "least_change_taken_as_resolved": "0.95 eV"}, "conduction offset": {"bar": "missed, with a mean error in a change of 0.70 eV, against a bar of 0.35 and 1.42 for predicting no change", "least_change_taken_as_resolved": "0.95 eV"}}}, "known_limit": "Our DFT code often warns that a k-mesh, which is shifted off Γ, lacks the crystal's symmetry. For 107 bulk crystals with that warning, the HSE06 gaps were within 0.1 eV of VASP's. Its effect on the slabs is untested.", "warnings": ["Nothing tests how far the two crystals would react in time, or whether this interface could be grown. Other faces, endings or oxygen contents can give very different values."], "substrate": {"formula": "Li2O", "space_group": "Fm-3m", "lattice_lengths_A": [4.565, 4.565, 4.565], "face": "(111)", "cells_in_the_ending": 1, "outer_planes_before_relaxing": "Li, O at 0.7 Å, Li at 1.3 Å, Li at 2.6 Å", "on_the_relaxed_bare_face": "each element's outermost atom lies at a depth of 0.0 Å for Li and 0.6 Å for O", "hse06_gap_eV": 6.67, "r2scan_rvv10_gap_without_spin_orbit_coupling_eV": 5.72, "spin_orbit_coupling_included": false, "bare_ionisation_energy_eV": 4.97, "bare_electron_affinity_eV": -1.69}, "film": {"formula": "SrZn2P2", "space_group": "P-3m1", "lattice_lengths_A": [4.068, 4.068, 7.079], "face": "(0001)", "cells_in_the_ending": 1, "outer_planes_before_relaxing": "Zn, P at 0.7 Å, Sr at 2.6 Å", "on_the_relaxed_bare_face": "each element's outermost atom lies at a depth of 0.0 Å for Zn, 0.3 Å for P and 2.3 Å for Sr", "note": "The lattice lengths are the unstrained crystal's, and the bare levels the strained film's.", "hse06_gap_eV": 1.45, "r2scan_rvv10_gap_without_spin_orbit_coupling_eV": 1.05, "spin_orbit_coupling_included": true, "bare_ionisation_energy_eV": 5.06, "bare_electron_affinity_eV": 3.61}, "fit": "4 cells of SrZn₂P₂(0001) on 7 of Li₂O(111), with [1-210] along [2-31], in 63.2 Å² and 227 atoms; the film is strained by +5.0% and +5.0% in the plane and −2.7% along its normal", "values": {"valence_offset_eV": 2.55, "conduction_offset_eV": -2.67, "work_of_separation_J_per_m2": 0.67, "shortest_distance_across_A": 2.05, "interface_dipole_eV": 2.64, "alignment": "straddling (type I), with the lower conduction edge in SrZn₂P₂ and the higher valence edge in SrZn₂P₂"}, "standard_errors": {}, "definitions": {"valence_offset_eV": "The film's valence edge less the substrate's.", "conduction_offset_eV": "The film's conduction edge less the substrate's.", "work_of_separation_J_per_m2": "The energy to part the interface into two relaxed slabs, with the film still strained.", "shortest_distance_across_A": "The shortest distance between an atom of the substrate and one of the film.", "interface_dipole_eV": "How far joining raises the film's levels against the substrate's, from where a common vacuum level puts them."}, "search": ["the learned potential PET-MAD, with D3's dispersion, relaxed 32 placings, and has a work of separation of 0.90 J/m² for this one", "Li₂O ends, before relaxing and in one cell of its face, in Li, O at 0.7 Å, Li at 1.3 Å, Li at 2.6 Å", "SrZn₂P₂ ends, before relaxing and in one cell of its face, in Zn, P at 0.7 Å, Sr at 2.6 Å"], "other_endings": [], "bonding": "shortest distance across 2.05 Å (Zn–O, the film's atom first); contacts within 1.17 times their covalent radii and 0.7 Å of both atoms' shortest: Zn–O 4.8 per nm² at 2.05–2.06 Å, Zn–Li 19.0 per nm² at 2.53–2.85 Å, P–Li 6.3 per nm² at 2.53–2.62 Å", "structure": {"cell_A": [[-1.614, 8.386, 0.0], [-6.455, -5.591, 0.0], [0.0, 0.0, 57.6]], "symbols": "Li O Li Li O Li Li O Li Li O Li Li O Li Li O Li Li O Li Li O Li Li O Li Li O Li Li O Li Li O Li Li O Li Li O Li Li O Li Li O Li Li O Li Li O Li Li O Li Li O Li Li O Li Li O Li Li O Li Li O Li Li O Li Li O Li Li O Li Li O Li Li O Li Li O Li Li O Li Li O Li Li O Li Li O Li Li O Li Li O Li Li O Li Li O Li Li O Li Li O Li Li O Li Li O Li Li O Li Li O Li Li O Li Li O Li Li O Li Li O Li Li O Li Zn P Sr P Zn Zn P Sr P Zn Zn P Sr P Zn Zn P Sr P Zn Zn P Sr P Zn Zn P Sr P Zn Zn P Sr P Zn Zn P Sr P Zn Zn P Sr P Zn Zn P Sr P Zn Zn P Sr P Zn Zn P Sr P Zn Zn P Sr P Zn Zn P Sr P Zn Zn P Sr P Zn Zn P Sr P Zn", "substrate_atoms": 147, "positions_from_the_learned_potential_A": [[-4.84, -0.93, 6.63], [-6.45, -0.0, 7.26], [-3.22, -1.86, 7.92], [-6.46, -0.0, 9.23], [-3.22, -1.86, 9.88], [-4.84, -0.93, 10.53], [-3.23, -1.86, 11.84], [-4.84, -0.93, 12.49], [-6.46, 0.0, 13.15], [-4.84, -0.93, 14.47], [-6.46, 0.0, 15.13], [-3.23, -1.86, 15.79], [-6.46, 0.0, 17.11], [-3.23, -1.86, 17.77], [-4.84, -0.93, 18.42], [-3.23, -1.87, 19.72], [-4.88, -0.92, 20.39], [-6.47, 0.03, 21.01], [-4.91, -0.94, 22.35], [-4.84, -2.79, 22.98], [-3.57, -1.59, 23.86], [-6.45, 1.86, 6.63], [-8.07, 2.79, 7.26], [-4.84, 0.93, 7.92], [-1.61, 8.38, 9.23], [-4.84, 0.93, 9.88], [-6.45, 1.86, 10.53], [-4.84, 0.93, 11.84], [-6.46, 1.86, 12.49], [-8.07, 2.8, 13.15], [-6.46, 1.86, 14.47], [-8.07, 2.8, 15.13], [-4.84, 0.93, 15.79], [-8.07, 2.8, 17.11], [-4.84, 0.93, 17.77], [-6.46, 1.86, 18.42], [-4.84, 0.94, 19.71], [-6.48, 1.87, 20.43], [-1.64, 8.36, 21.01], [-6.41, 1.97, 22.44], [-6.44, 0.0, 23.24], [-4.65, 1.03, 23.64], [-3.23, 1.86, 6.63], [-4.84, 2.79, 7.26], [-1.61, 0.93, 7.92], [-4.84, 2.79, 9.23], [-1.61, 0.93, 9.88], [-3.23, 1.86, 10.53], [-1.61, 0.93, 11.84], [-3.23, 1.86, 12.49], [-4.84, 2.8, 13.15], [-3.23, 1.86, 14.47], [-4.84, 2.8, 15.13], [-1.61, 0.93, 15.79], [-4.84, 2.8, 17.11], [-1.61, 0.93, 17.77], [-3.23, 1.86, 18.42], [-1.62, 0.93, 19.71], [-3.23, 1.87, 20.31], [-4.85, 2.82, 20.99], [-3.23, 1.87, 22.18], [-3.26, 0.04, 22.87], [-1.8, 1.06, 23.64], [-4.84, 4.66, 6.63], [-4.84, -2.8, 7.26], [-3.22, 3.73, 7.92], [-4.84, -2.8, 9.23], [-3.22, 3.73, 9.88], [-4.84, 4.66, 10.53], [-3.23, 3.73, 11.84], [-4.84, 4.66, 12.49], [-4.84, -2.8, 13.15], [-4.84, 4.66, 14.47], [-4.84, -2.8, 15.13], [-3.23, 3.73, 15.79], [-4.84, -2.8, 17.11], [-3.23, 3.73, 17.77], [-4.84, 4.66, 18.42], [-3.22, 3.72, 19.71], [-4.82, 4.69, 20.38], [-4.84, -2.79, 21.05], [-4.82, 4.73, 22.34], [-4.8, 2.8, 22.87], [-3.25, 3.52, 23.65], [-6.45, -3.73, 6.63], [-1.61, 2.79, 7.26], [-6.45, 3.73, 7.92], [-1.61, 2.79, 9.23], [-6.45, 3.73, 9.88], [-6.45, -3.73, 10.53], [-6.46, 3.73, 11.84], [-6.46, -3.73, 12.49], [-1.61, 2.8, 13.15], [-6.46, -3.73, 14.47], [-1.61, 2.8, 15.13], [-6.46, 3.73, 15.79], [-1.61, 2.8, 17.11], [-6.46, 3.73, 17.77], [-6.46, -3.73, 18.42], [-6.46, 3.74, 19.73], [-6.44, -3.76, 20.39], [-1.59, 2.79, 20.99], [-6.41, -3.78, 22.35], [-0.02, 0.01, 23.24], [-6.03, 3.9, 23.87], [-1.61, 4.66, 6.63], [-3.23, 5.59, 7.26], [-6.45, -1.86, 7.92], [-3.23, 5.59, 9.23], [-6.45, -1.86, 9.88], [-1.61, 4.66, 10.53], [-6.46, -1.86, 11.84], [-1.61, 4.66, 12.49], [-3.23, 5.59, 13.15], [-1.61, 4.66, 14.47], [-3.23, 5.59, 15.13], [-6.46, -1.86, 15.79], [-3.23, 5.59, 17.11], [-6.46, -1.86, 17.77], [-1.61, 4.66, 18.42], [-6.45, -1.86, 19.72], [-1.6, 4.68, 20.43], [-3.2, 5.59, 21.01], [-1.55, 4.57, 22.44], [-1.63, 2.76, 22.87], [-6.52, -2.31, 23.87], [-1.61, -0.93, 6.63], [-3.23, -0.0, 7.26], [-1.61, 6.52, 7.92], [-3.23, -0.0, 9.23], [-1.61, 6.52, 9.88], [-1.61, -0.93, 10.53], [-1.61, 6.52, 11.84], [-1.61, -0.93, 12.49], [-3.23, -0.0, 13.15], [-1.61, -0.93, 14.47], [-3.23, -0.0, 15.13], [-1.61, 6.52, 15.79], [-3.23, -0.0, 17.11], [-1.61, 6.52, 17.77], [-1.61, -0.93, 18.42], [-1.61, 6.52, 19.72], [-1.6, -0.96, 20.43], [-3.25, -0.02, 20.99], [-1.72, -0.94, 22.44], [-3.24, 5.58, 23.24], [-1.62, 6.52, 23.72], [-1.61, 6.53, 50.97], [-4.03, 6.06, 50.66], [-2.42, 4.2, 48.66], [-1.61, 6.52, 46.79], [-4.03, 6.06, 46.15], [-1.61, 6.52, 44.32], [-4.03, 6.06, 43.69], [-2.42, 4.2, 41.79], [-1.61, 6.53, 39.9], [-4.03, 6.06, 39.26], [-1.61, 6.52, 37.43], [-4.03, 6.06, 36.8], [-2.42, 4.2, 34.91], [-1.61, 6.53, 33.01], [-4.03, 6.06, 32.38], [-1.61, 6.52, 30.55], [-4.05, 6.03, 29.92], [-2.35, 4.18, 28.08], [-1.61, 6.52, 26.27], [-3.43, 5.46, 25.26], [-4.03, -0.46, 50.97], [-6.45, -0.93, 50.66], [-4.84, -2.79, 48.66], [-4.03, -0.46, 46.79], [-6.45, -0.93, 46.15], [-4.03, -0.46, 44.32], [-6.45, -0.93, 43.69], [-4.84, -2.79, 41.79], [-4.03, -0.46, 39.9], [-6.45, -0.93, 39.26], [-4.03, -0.46, 37.43], [-6.45, -0.93, 36.8], [-4.84, -2.79, 34.91], [-4.03, -0.46, 33.01], [-6.45, -0.93, 32.38], [-4.03, -0.46, 30.55], [-6.42, -0.94, 29.92], [-4.84, -2.79, 27.79], [-4.09, -0.33, 26.12], [-6.24, -0.11, 25.25], [-0.81, 2.33, 50.97], [-3.23, 1.86, 50.66], [-1.61, 0.0, 48.66], [-0.8, 2.33, 46.79], [-3.22, 1.87, 46.15], [-0.8, 2.33, 44.32], [-3.22, 1.87, 43.69], [-1.61, 0.0, 41.79], [-0.8, 2.33, 39.9], [-3.22, 1.87, 39.26], [-0.8, 2.33, 37.43], [-3.22, 1.87, 36.8], [-1.61, 0.0, 34.91], [-0.8, 2.33, 33.01], [-3.22, 1.87, 32.38], [-0.8, 2.33, 30.55], [-3.22, 1.86, 29.93], [-1.66, -0.05, 28.08], [-0.89, 2.21, 26.13], [-3.22, 1.86, 25.95], [-4.84, 3.73, 50.97], [-7.26, 3.26, 50.66], [-5.65, 1.4, 48.66], [-4.84, 3.73, 46.79], [-7.26, 3.26, 46.15], [-4.84, 3.73, 44.32], [-7.26, 3.26, 43.69], [-5.64, 1.4, 41.79], [-4.84, 3.73, 39.9], [-7.26, 3.26, 39.26], [-4.84, 3.73, 37.43], [-7.26, 3.26, 36.8], [-5.64, 1.4, 34.91], [-4.84, 3.73, 33.01], [-7.26, 3.26, 32.38], [-4.84, 3.73, 30.55], [-7.27, 3.29, 29.92], [-5.67, 1.47, 28.08], [-4.69, 3.71, 26.13], [-6.46, -5.34, 25.25]], "relaxed_positions_A": [[-4.84, -0.93, 6.63], [-6.45, -0.0, 7.26], [-3.22, -1.86, 7.92], [-6.46, -0.0, 9.23], [-3.22, -1.86, 9.88], [-4.84, -0.93, 10.53], [-3.23, -1.86, 11.84], [-4.84, -0.93, 12.49], [-6.46, 0.0, 13.15], [-4.84, -0.93, 14.47], [-6.46, 0.0, 15.13], [-3.23, -1.86, 15.79], [-6.46, 0.0, 17.11], [-3.23, -1.86, 17.77], [-4.84, -0.93, 18.42], [-3.23, -1.88, 19.75], [-4.88, -0.93, 20.39], [-6.47, 0.03, 21.06], [-4.92, -0.94, 22.39], [-4.84, -2.8, 23.01], [-3.58, -1.59, 23.92], [-6.45, 1.86, 6.63], [-8.07, 2.79, 7.26], [-4.84, 0.93, 7.92], [-1.61, 8.38, 9.23], [-4.84, 0.93, 9.88], [-6.45, 1.86, 10.53], [-4.84, 0.93, 11.84], [-6.46, 1.86, 12.49], [-8.07, 2.8, 13.15], [-6.46, 1.86, 14.47], [-8.07, 2.8, 15.13], [-4.84, 0.93, 15.79], [-8.07, 2.8, 17.11], [-4.84, 0.93, 17.77], [-6.46, 1.86, 18.42], [-4.84, 0.94, 19.74], [-6.48, 1.86, 20.43], [-1.64, 8.36, 21.06], [-6.41, 1.96, 22.5], [-6.44, 0.0, 23.27], [-4.64, 1.02, 23.7], [-3.23, 1.86, 6.63], [-4.84, 2.79, 7.26], [-1.61, 0.93, 7.92], [-4.84, 2.79, 9.23], [-1.61, 0.93, 9.88], [-3.23, 1.86, 10.53], [-1.61, 0.93, 11.84], [-3.23, 1.86, 12.49], [-4.84, 2.8, 13.15], [-3.23, 1.86, 14.47], [-4.84, 2.8, 15.13], [-1.61, 0.93, 15.79], [-4.84, 2.8, 17.11], [-1.61, 0.93, 17.77], [-3.23, 1.86, 18.42], [-1.62, 0.93, 19.74], [-3.23, 1.86, 20.31], [-4.86, 2.82, 21.02], [-3.23, 1.86, 22.2], [-3.26, 0.04, 22.88], [-1.8, 1.06, 23.7], [-4.84, 4.66, 6.63], [-4.84, -2.8, 7.26], [-3.22, 3.73, 7.92], [-4.84, -2.8, 9.23], [-3.22, 3.73, 9.88], [-4.84, 4.66, 10.53], [-3.23, 3.73, 11.84], [-4.84, 4.66, 12.49], [-4.84, -2.8, 13.15], [-4.84, 4.66, 14.47], [-4.84, -2.8, 15.13], [-3.23, 3.73, 15.79], [-4.84, -2.8, 17.11], [-3.23, 3.73, 17.77], [-4.84, 4.66, 18.42], [-3.22, 3.73, 19.74], [-4.82, 4.69, 20.39], [-4.84, -2.8, 21.07], [-4.81, 4.73, 22.39], [-4.79, 2.8, 22.89], [-3.24, 3.51, 23.7], [-6.45, -3.73, 6.63], [-1.61, 2.79, 7.26], [-6.45, 3.73, 7.92], [-1.61, 2.79, 9.23], [-6.45, 3.73, 9.88], [-6.45, -3.73, 10.53], [-6.46, 3.73, 11.84], [-6.46, -3.73, 12.49], [-1.61, 2.8, 13.15], [-6.46, -3.73, 14.47], [-1.61, 2.8, 15.13], [-6.46, 3.73, 15.79], [-1.61, 2.8, 17.11], [-6.46, 3.73, 17.77], [-6.46, -3.73, 18.42], [-6.46, 3.73, 19.75], [-6.44, -3.76, 20.39], [-1.58, 2.79, 21.02], [-6.41, -3.79, 22.39], [-0.01, 0.01, 23.27], [-6.04, 3.9, 23.92], [-1.61, 4.66, 6.63], [-3.23, 5.59, 7.26], [-6.45, -1.86, 7.92], [-3.23, 5.59, 9.23], [-6.45, -1.86, 9.88], [-1.61, 4.66, 10.53], [-6.46, -1.86, 11.84], [-1.61, 4.66, 12.49], [-3.23, 5.59, 13.15], [-1.61, 4.66, 14.47], [-3.23, 5.59, 15.13], [-6.46, -1.86, 15.79], [-3.23, 5.59, 17.11], [-6.46, -1.86, 17.77], [-1.61, 4.66, 18.42], [-6.44, -1.86, 19.75], [-1.6, 4.68, 20.43], [-3.19, 5.59, 21.06], [-1.55, 4.58, 22.5], [-1.63, 2.75, 22.88], [-6.52, -2.3, 23.91], [-1.61, -0.93, 6.63], [-3.23, -0.0, 7.26], [-1.61, 6.52, 7.92], [-3.23, -0.0, 9.23], [-1.61, 6.52, 9.88], [-1.61, -0.93, 10.53], [-1.61, 6.52, 11.84], [-1.61, -0.93, 12.49], [-3.23, 0.0, 13.15], [-1.61, -0.93, 14.47], [-3.23, 0.0, 15.13], [-1.61, 6.52, 15.79], [-3.23, 0.0, 17.11], [-1.61, 6.52, 17.77], [-1.61, -0.93, 18.42], [-1.61, 6.52, 19.73], [-1.6, -0.96, 20.43], [-3.25, -0.03, 21.02], [-1.72, -0.94, 22.5], [-3.23, 5.58, 23.27], [-1.61, 6.52, 23.78], [-1.62, 6.53, 51.07], [-4.04, 6.06, 50.76], [-2.42, 4.2, 48.77], [-1.61, 6.53, 46.89], [-4.03, 6.06, 46.25], [-1.61, 6.52, 44.42], [-4.03, 6.06, 43.79], [-2.42, 4.2, 41.89], [-1.61, 6.53, 40.0], [-4.03, 6.06, 39.37], [-1.61, 6.52, 37.53], [-4.03, 6.06, 36.91], [-2.42, 4.2, 35.01], [-1.61, 6.53, 33.11], [-4.03, 6.06, 32.48], [-1.61, 6.52, 30.65], [-4.05, 6.04, 30.0], [-2.36, 4.19, 28.18], [-1.61, 6.53, 26.31], [-3.43, 5.45, 25.31], [-4.04, -0.46, 51.07], [-6.46, -0.93, 50.76], [-4.84, -2.79, 48.77], [-4.03, -0.46, 46.89], [-6.45, -0.93, 46.25], [-4.03, -0.46, 44.42], [-6.45, -0.93, 43.79], [-4.84, -2.79, 41.89], [-4.03, -0.46, 40.0], [-6.45, -0.93, 39.37], [-4.03, -0.46, 37.53], [-6.45, -0.93, 36.91], [-4.84, -2.79, 35.01], [-4.03, -0.46, 33.11], [-6.45, -0.93, 32.48], [-4.03, -0.46, 30.65], [-6.43, -0.94, 30.0], [-4.84, -2.79, 27.92], [-4.08, -0.33, 26.16], [-6.23, -0.12, 25.31], [-0.81, 2.33, 51.07], [-3.23, 1.86, 50.76], [-1.61, 0.0, 48.77], [-0.81, 2.33, 46.89], [-3.23, 1.87, 46.25], [-0.8, 2.33, 44.42], [-3.23, 1.87, 43.79], [-1.61, 0.0, 41.89], [-0.81, 2.33, 40.0], [-3.23, 1.87, 39.37], [-0.8, 2.33, 37.53], [-3.23, 1.87, 36.91], [-1.61, 0.0, 35.01], [-0.81, 2.33, 33.11], [-3.23, 1.87, 32.48], [-0.8, 2.33, 30.65], [-3.23, 1.86, 30.01], [-1.65, -0.04, 28.18], [-0.89, 2.24, 26.16], [-3.23, 1.87, 26.03], [-4.84, 3.73, 51.07], [-7.26, 3.26, 50.76], [-5.65, 1.4, 48.77], [-4.84, 3.73, 46.89], [-7.26, 3.26, 46.25], [-4.84, 3.73, 44.42], [-7.26, 3.26, 43.79], [-5.65, 1.4, 41.89], [-4.84, 3.73, 40.0], [-7.26, 3.26, 39.37], [-4.84, 3.73, 37.53], [-7.26, 3.26, 36.91], [-5.65, 1.4, 35.01], [-4.84, 3.73, 33.11], [-7.26, 3.26, 32.48], [-4.84, 3.73, 30.65], [-7.27, 3.28, 30.0], [-5.67, 1.45, 28.18], [-4.71, 3.71, 26.16], [-6.48, -5.34, 25.3]], "largest_force_eV_per_A": 0.064}, "run_times": ["structure search with the learned potential PET-MAD and D3 (227 atoms): 551 s on 16 vCPUs (AMD EPYC).", "r²SCAN+rVV10 potentials and edges of a bulk crystal in our DFT code, 2 runs (3 to 5 atoms): 4 to 5 s each on 16 vCPUs (AMD EPYC).", "HSE06 band edges of a bulk crystal in our DFT code, 2 runs (3 to 5 atoms): 4 to 10 s each on 16 vCPUs (AMD EPYC, Intel Xeon).", "r²SCAN+rVV10 relaxation of a slab in our DFT code, 3 runs (80 to 227 atoms): 27 to 435 s each on 16 vCPUs (AMD EPYC).", "r²SCAN+rVV10 single point of a slab in our DFT code, 3 runs (80 to 227 atoms): 44 to 518 s each on 16 vCPUs (AMD EPYC)."]}